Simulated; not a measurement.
{"film": "amorphous In–Zn oxide (In:Zn = 1:1)", "defect": "one H in an oxygen vacancy", "series": "Single H atoms in oxygen vacancies in amorphous In–Zn oxide (In:Zn = 1:1), from site to site", "method": "Plane-wave PAW DFT in our DFT code, at the one k-point (¼, ¼, ¼) and at the film's own fixed lattice. r²SCAN found the structures, with the middle of a smooth cutoff at 330 eV in the searches and then at 540 eV. HSE06, DD-PBE0 and HISS are single points at those structures, at 510 eV. DD-PBE0 has 1/ε∞ = 0.248 of exact exchange, by the film's calculated ε∞, and HISS is a double range-separated hybrid. An even number of electrons was relaxed without spin, and then tested for a lower magnetic state in r²SCAN, but in the hybrids only at saddles with a narrow gap. \"HSE06, relaxed\" is no single point, but has each structure converged again in HSE06. At each charge DFT relaxed starting structures about the site, and for a full shell that stayed there a learned potential proposed more. The lowest form at the site was taken, which needn't be the lowest in the cell. Where hops were searched, it then settled, step by step, into any lower minimum that it reaches with its electrons kept, either over less than 0.2 eV or, if that minimum is no hop away, by a way no higher than its lowest hop. Values are for the settled form unless they say otherwise. Only forms with the H on metal were searched, and a hydroxyl beside trapped electrons may lie lower. Further electrons count as the defect's if a metal within 4.2 Å of the H has a good share of them, so their trap may be a new bond beside it. Some starts at −1 moved metals or an O by 1 to 3 Å to make room for one, and how fast such a form arises is unknown. The learned potential followed up only the first round of those starts, and only where that gave a new or lower form. A hop moves an O or H by over 1.5 Å to another site, or changes what an H is bonded to. It keeps any trapped electrons at every minimum and saddle on its way, and in r²SCAN has a barrier back of at least 0.15 eV. Its barrier is r²SCAN's highest saddle over the start, with no zero-point energy or correction for images. Where it has several, those within 0.1 eV of that one were tested too, and some lower ones, as where its prefactor is large. Its rate adds the waiting time over any of them that lengthens the wait by a quarter or more in some method. An untested one may still be the slowest. A rate is along that one way, and counts no time in any minimum but the start. A hop's end may fall further. A single hop may be undone, so these aren't the activation energies of diffusion. Climbing-image nudged elastic bands (NEBs) ran towards the likeliest neighbouring minima. A saddle was sought at each hump, and any that converged was relaxed down both sides, until saddles, or NEBs with no hump, joined the two ends, or a few rounds had run. The lowest hops found are given, with each sort of end in turn. Rates are from harmonic transition-state theory with quantum modes and no thermal expansion, times Skodje and Truhlar's tunnelling factor for a parabolic barrier. A prefactor is one saddle's rate divided by exp(−barrier/kT), so it includes the zero-point energy, which the barrier leaves out. Every method's rate has r²SCAN's prefactor, in which any other mode within 15 cm⁻¹ of zero counts as 15. The modes are the whole cell's, at the lower cutoff. Structures and charges are r²SCAN's. In, Ga and Zn count as bonded to O within 2.65, 2.35 and 2.5 Å, and to H within 2.45, 2.2 and 2.25. A bond to O is broken or made if it passes that by 0.15 Å on both sides. Coordinates are in Å from the O, the vacant site, the H or the middle of two H.", "film's_making": "The film is modelled by 7 cubic, periodic and stoichiometric cells of 162 atoms, with no surface and no hydrogen of their own. A learned potential cooled each from a melt, at 10 K/ps from 1,900 to 700 K, at no pressure. 5 more of this film's cells were dropped for beginning to crystallise. r²SCAN relaxed the cells to zero pressure, though a cube keeps a shear stress of about 1 GPa, and aged them: it put a vacancy (neutral, and +2) or a proton at each O, or a hydride beside each metal atom, relaxed, undid that and relaxed again, and kept any form that was over 0.04 eV lower with no O–O or metal–metal bond. A wider search can still find lower ones. A sputtered or ALD film isn't made so, and its structure may differ.", "known_errors": "At 34 sites r²SCAN's search was repeated with twice the effort and another seed. Of their 50 lowest barriers, 37 stayed within 0.05 eV. The rest moved by a median of 24%, and three several-fold, mostly as the defect began in another form. At the full cutoff and with opposite finite differences, 12 hops' r²SCAN prefactors moved by 0.08 of a decade (root mean square; 20%), but the harmonic approximation itself wasn't tested. Converged again in cells eight times as large, in r²SCAN at the lower cutoff, 61 barriers moved by 0.10 eV (root mean square; 12% of their mean), and most where the defect rearranges the film widely. Nine more had saddles whose filled level lay over r²SCAN's conduction edge or within 0.3 eV of it, and at least four of those ionised. Even with their electrons kept at the defect, the nine fell by 25% on average (17% in HSE06 at those structures), and two by over 75%. At the same structures, 31 r²SCAN barriers differed in VASP by 0.05 eV (root mean square; 6%). Against the RPA at the same structures, 36 barriers of defects with H were on average 12% lower in r²SCAN, and 7 to 8% in HSE06 and DD-PBE0, while HISS's scattered by 12%. For 24 of bare vacancies, the root mean square difference was 5% in HSE06 and DD-PBE0, 10% in r²SCAN and 14% in HISS.", "lab_check": "We found no measured barrier or rate that is known to be this defect's, so these values are unchecked. Models of films' anneals and transistors' drift that were built on like calculations have missed their tests against measurements.", "cell": {"atoms": "In36 Zn36 O90", "side_Å": 12.82, "film's_density_g/cm³": 6.32}, "site": "cell 1, site 74 (In2Zn), an O that was chosen at random, apart from its cell's others", "charges": [{"charge": "+1", "start": {"vacant_O_site_in_the_perfect_film": {"its_metals_(and_how_many_O_each_has)": "Zn at 1.96 Å (4 O), In at 2.02 Å (5 O), In at 2.14 Å (6 O)", "Bader_charge_e": -1.28, "electron's_potential_energy_over_the_mean_at_O_eV": 0.35}, "hydrogen_is": "H on metal", "hydrogen": [{"nearest_O_Å": 2.927, "its_metals": "In at 1.79 Å (4 O), In at 2.29 Å (5 O)", "Bader_charge_e": -0.43}]}, "search": "60 relaxations at neighbouring places, 46 NEBs and 54 saddles", "hops": [{"hop": "from H on metal to a hydroxyl", "saddles_on_the_way": 2, "H_moves_Å": [1.86], "film's_change": {"furthest_move": "In by 0.72 Å", "move_over_0.5_Å": "1 In and 2 O", "bonds_broken": "2 In–O and 2 Zn–O", "bonds_made": "1 In–O and 1 Zn–O"}, "saddle": {"its_unstable_mode_moves_most": "H", "hydrogen": [{"nearest_O_Å": 1.484, "its_metals": "In at 1.88 Å (4 O), In at 2.37 Å (5 O)", "Bader_charge_e": -0.02}], "atoms_within_3.5_Å_of_the_moving_H_xyz": "H 0.00 0.00 0.00; O 0.90 -0.99 -0.65; In -0.80 1.35 1.03; In 0.44 0.26 -2.31; O -1.10 -2.09 1.22; In -0.68 -2.47 -0.71; Zn 0.13 -1.41 2.54; Zn 2.56 -1.41 0.31; O 1.33 2.32 1.27; O -0.09 0.46 3.00; O 1.54 1.91 -1.83; Zn 2.55 1.91 -0.18; O -0.93 -1.57 -2.62", "imaginary_wavenumber_cm⁻¹": 927}, "end": {"hydrogen_is": "a hydroxyl", "hydrogen": [{"nearest_O_Å": 0.979, "next_O_Å": 2.5, "between_those_O_Å": 2.92, "nearest_O's_metals": "Zn at 2.03 Å (4 O), In at 2.25 Å (5 O), In at 2.28 Å (5 O)", "Bader_charge_e": 0.52}], "trapped_electrons": {"of_the_highest_filled_level": "In with 4 O has 27% (and gains 0.89 e), Zn with 3 O has 4% (and gains 0.10 e)", "closest_of_those_metals": "In–Zn at 3.43 Å, against 3.48 in the perfect film"}}, "end_over_the_start_eV": {"r²SCAN": 0.05, "HSE06": -0.12, "DD-PBE0": -0.11, "HISS": -0.06, "HSE06, relaxed": -0.13}, "barrier_eV": {"r²SCAN": 0.85, "HSE06": 0.79, "DD-PBE0": 0.8, "HISS": 0.88, "HSE06, relaxed": 0.77}, "barrier's_range_across_methods": {"eV": 0.1, "percent_of_their_mean": 13}, "zero-point_change_eV": 0.0, "rates": {"100 °C": {"prefactor_THz": 10.0, "log10_of_the_rate_per_second": {"r²SCAN": 1.6, "HSE06": 2.4, "DD-PBE0": 2.2, "HISS": 1.2, "HSE06, relaxed": 2.6}, "range_in_decades": 1.4, "H's_rate_over_D's": 2.2}, "250 °C": {"prefactor_THz": 7.0, "log10_of_the_rate_per_second": {"r²SCAN": 4.7, "HSE06": 5.3, "DD-PBE0": 5.2, "HISS": 4.4, "HSE06, relaxed": 5.4}, "range_in_decades": 1.0, "H's_rate_over_D's": 1.7}, "400 °C": {"prefactor_THz": 6.1, "log10_of_the_rate_per_second": {"r²SCAN": 6.4, "HSE06": 6.9, "DD-PBE0": 6.8, "HISS": 6.2, "HSE06, relaxed": 7.0}, "range_in_decades": 0.8, "H's_rate_over_D's": 1.6}}}, {"hop": "from H on metal to a hydroxyl", "saddles_on_the_way": 1, "H_moves_Å": [3.26], "film's_change": {"furthest_move": "O by 0.60 Å", "move_over_0.5_Å": "2 O", "bonds_broken": "1 In–O", "bonds_made": "1 In–O"}, "saddle": {"its_unstable_mode_moves_most": "H", "hydrogen": [{"nearest_O_Å": 1.497, "its_metals": "In at 1.88 Å (3 O)", "Bader_charge_e": 0.03}], "atoms_within_3.5_Å_of_the_moving_H_xyz": "H 0.00 0.00 0.00; O 0.11 -1.44 0.38; In 0.17 1.82 0.45; Zn 1.18 -0.93 1.98; In 0.46 -2.13 -1.52; O 0.92 0.92 2.44; O 2.29 -0.94 -1.78; O -2.49 1.83 0.59; O -2.60 0.00 -2.08; Zn -0.55 -3.03 1.32; In 1.43 0.60 -3.01; Zn -1.67 1.59 -2.51", "imaginary_wavenumber_cm⁻¹": 985}, "end": {"hydrogen_is": "a hydroxyl", "hydrogen": [{"nearest_O_Å": 0.979, "next_O_Å": 2.02, "between_those_O_Å": 2.68, "nearest_O's_metals": "Zn at 2.04 Å (4 O), In at 2.10 Å (5 O), Zn at 2.11 Å (4 O)", "Bader_charge_e": 0.61}], "trapped_electrons": {"of_the_highest_filled_level": "In with 4 O has 31% (and gains 0.90 e), Zn with 4 O has 5% (and gains 0.08 e)", "closest_of_those_metals": "In–Zn at 3.15 Å, against 3.48 in the perfect film"}}, "end_over_the_start_eV": {"r²SCAN": -0.39, "HSE06": -0.4, "DD-PBE0": -0.39, "HISS": -0.24, "HSE06, relaxed": -0.4}, "barrier_eV": {"r²SCAN": 0.85, "HSE06": 0.91, "DD-PBE0": 0.92, "HISS": 1.12, "HSE06, relaxed": 0.92}, "barrier's_range_across_methods": {"eV": 0.27, "percent_of_their_mean": 29}, "zero-point_change_eV": -0.06, "rates": {"100 °C": {"prefactor_THz": 100.0, "log10_of_the_rate_per_second": {"r²SCAN": 2.6, "HSE06": 1.7, "DD-PBE0": 1.6, "HISS": -1.1, "HSE06, relaxed": 1.6}, "range_in_decades": 3.7, "H's_rate_over_D's": 2.4}, "250 °C": {"prefactor_THz": 52.0, "log10_of_the_rate_per_second": {"r²SCAN": 5.5, "HSE06": 4.9, "DD-PBE0": 4.9, "HISS": 2.9, "HSE06, relaxed": 4.9}, "range_in_decades": 2.6, "H's_rate_over_D's": 1.8}, "400 °C": {"prefactor_THz": 39.0, "log10_of_the_rate_per_second": {"r²SCAN": 7.2, "HSE06": 6.8, "DD-PBE0": 6.7, "HISS": 5.2, "HSE06, relaxed": 6.7}, "range_in_decades": 2.0, "H's_rate_over_D's": 1.6}}}, {"hop": "from H on metal to a hydroxyl", "saddles_on_the_way": 1, "H_moves_Å": [2.46], "film's_change": {"furthest_move": "O by 0.63 Å", "move_over_0.5_Å": "1 O"}, "saddle": {"its_unstable_mode_moves_most": "H", "hydrogen": [{"nearest_O_Å": 1.507, "its_metals": "In at 1.93 Å (4 O), Zn at 2.06 Å (4 O)", "Bader_charge_e": -0.07}], "atoms_within_3.5_Å_of_the_moving_H_xyz": "H 0.00 0.00 0.00; O -0.63 1.12 -0.79; In 0.26 -0.44 1.86; Zn -1.48 -0.90 -1.11; O -0.02 -0.91 -2.51; O -0.22 1.67 2.11; In 1.62 -1.70 -1.48; In 0.25 2.83 -0.16; O -2.14 -0.50 2.10; O 2.86 -0.12 -1.08; Zn -2.22 1.47 1.73; O 2.41 0.47 2.08; In -0.81 1.04 -3.03", "imaginary_wavenumber_cm⁻¹": 1162}, "end": {"hydrogen_is": "a hydroxyl", "hydrogen": [{"nearest_O_Å": 0.983, "next_O_Å": 2.01, "between_those_O_Å": 2.99, "nearest_O's_metals": "In at 2.07 Å (5 O), In at 2.30 Å (6 O), Zn at 2.37 Å (4 O)", "Bader_charge_e": 0.59}], "trapped_electrons": {"of_the_highest_filled_level": "In with 3 O has 31% (and gains 0.88 e), Zn with 4 O has 5% (and gains 0.09 e)", "closest_of_those_metals": "In–Zn at 3.33 Å, against 3.48 in the perfect film"}}, "end_over_the_start_eV": {"r²SCAN": -0.18, "HSE06": -0.23, "DD-PBE0": -0.22, "HISS": -0.04, "HSE06, relaxed": -0.22}, "barrier_eV": {"r²SCAN": 1.04, "HSE06": 1.1, "DD-PBE0": 1.11, "HISS": 1.3, "HSE06, relaxed": 1.1}, "barrier's_range_across_methods": {"eV": 0.26, "percent_of_their_mean": 23}, "zero-point_change_eV": -0.05, "rates": {"100 °C": {"prefactor_THz": 76.0, "log10_of_the_rate_per_second": {"r²SCAN": -0.2, "HSE06": -1.0, "DD-PBE0": -1.1, "HISS": -3.7, "HSE06, relaxed": -1.0}, "range_in_decades": 3.5, "H's_rate_over_D's": 2.9}, "250 °C": {"prefactor_THz": 34.0, "log10_of_the_rate_per_second": {"r²SCAN": 3.5, "HSE06": 2.9, "DD-PBE0": 2.8, "HISS": 1.0, "HSE06, relaxed": 2.9}, "range_in_decades": 2.5, "H's_rate_over_D's": 1.9}, "400 °C": {"prefactor_THz": 25.0, "log10_of_the_rate_per_second": {"r²SCAN": 5.6, "HSE06": 5.2, "DD-PBE0": 5.1, "HISS": 3.6, "HSE06, relaxed": 5.2}, "range_in_decades": 1.9, "H's_rate_over_D's": 1.7}}}]}], "note_on_the_runs": "A run of rough relaxations has up to four, with the time of all and the steps of the longest.", "run_times": ["rough r²SCAN relaxations of a search, in our DFT code, 22 runs (162 atoms): 282 to 651 s each on 8 vCPUs (AMD EPYC).", "rough r²SCAN bands, with their saddles and descents, in our DFT code, 46 runs (162 atoms): 94 to 1,454 s each on 8 vCPUs (AMD EPYC, Intel Xeon).", "r²SCAN saddle search and single point, in our DFT code, 3 runs (162 atoms): 184 to 192 s each on 8 vCPUs (AMD EPYC).", "single points in HSE06, DD-PBE0, HISS, with the search for lower states, in our DFT code, 6 runs (162 atoms): 36 to 45 s each on one H200.", "HSE06 saddle search and single point, in our DFT code, 3 runs (162 atoms): 26 to 34 s each on one H200.", "r²SCAN relaxation and single point, in our DFT code, 3 runs (162 atoms): 149 to 228 s each on 8 vCPUs (AMD EPYC, Intel Xeon).", "HSE06 relaxation and single point, in our DFT code, 3 runs (162 atoms): 20 s each on one H200.", "the whole cell's rough r²SCAN force constants, by finite differences, in our DFT code, 3 runs (162 atoms): 146 to 153 s each on one H200.", "the whole cell's rough r²SCAN force constants, by finite differences, in our DFT code (162 atoms): 188 s on one H100."]}